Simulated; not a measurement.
{"property": "how strain changes a point defect's energies", "host": "rutile SnO2", "formula": "SnO2", "defect": "Cd on a site of Sn", "symbol": "Cd_Sn", "method": "Plane-wave PAW DFT, in a supercell of 120 sites with one k-point away from Γ, Gaussian smearing of 0.01 eV and no symmetry, at 0 K and without vibrations, dispersion or spin–orbit coupling. Each charge starts from its own lowest site, structure and spin, which a search of many sites, rebonded shapes and random moves had found in r²SCAN and HSE06, without strain. HSE06 relaxed the atoms to 0.005 eV/Å without strain, and to 0.01 at each strain of the series. DD-r²SCAN and r²SCAN each moved the atoms again, without strain. Each method has its own lattice and elastic constants, and its cutoff's middle is 510 eV in HSE06, 570 eV in DD-r²SCAN and 570 eV in r²SCAN. DD-r²SCAN is a dielectric-dependent global hybrid on r²SCAN, whose 24.3% of exact exchange is the inverse of r²SCAN's optical permittivity. G₀W₀ gives only the slope of the host's gap, on r²SCAN's orbitals and lattice and among 4×4×4 k-points, and warned that its gap or screening isn't converged. Each relaxed cell was searched for lower electronic states, with an open shell's net spin held. A strained one starts from the unstrained structure and magnetic order, so another form may come lower under strain. Dipoles come from the stress less the perfect supercell's, averaged over the defect's own symmetry. Charged formation energies have Kumagai and Oba's correction, with r²SCAN's static permittivity and its slope in the strain. Their dipoles take the band edge's own slope, in place of the program's estimated offset.", "known_error": "Against measurements, and as a share of their mean size, HSE06 missed the volumes of 12 dopants in Si, Ge, GaAs and diamond by 20% on average, the pressure shifts of 16 levels in Si, Ge, GaAs and InP by 19%, and the traceless dipoles of 6 defects in Si and diamond by 26%, with every clear sign right. Most of those levels' shifts are largely the band's own. No other host was checked, and so no oxide or nitride.", "definitions": "Strain and stress are positive in tension. The conventional cell's a lies along x and its b in the plane of x and y, and tensors are listed as xx, yy, zz, yz, xz and xy. The elastic dipole is minus the formation energy's slope in the strain, with the atoms' chemical potentials fixed. The relaxation volume is that energy's slope in the pressure, where 1 Å³ is 6.24 meV/GPa. It's the crystal's change of volume at a fixed number of sites. An atom's listed neighbours are only its nearest, and may leave out bonds that are over about a tenth longer. A charged defect's values depend on where its electrons go, and have the Fermi level tied to the valence band's top unless they name the conduction band. Where a strain splits either edge, dipoles and slopes take its mean, while the series takes the highest valence state and the lowest conduction one. Under biaxial strain the crystal is a film on the named plane with a free face, and under uniaxial stress a bar along the named direction with free sides, both by linear elasticity. The values hold only for the printed form and its copies under the host's symmetry. Any form on an unlike site or along an unlike bond wasn't strained, though it can lie close in energy and have slopes of the other sign.", "notes": ["By the search it can also take the charge +1, at which it wasn't strained.", "All the methods share a supercell and k-point that needn't have the host's symmetry. Where an unpaired electron has nearly equal orbitals to choose from, that can pick one or turn the dipole.", "At a biaxial strain of +1% in HSE06, the charge -1 may have changed its form, as its energy is 17 meV lower than the stresses account for."], "host_crystal": {"space_group": "P4_2/mnm", "a_b_c_Å": {"HSE06": [4.755, 4.755, 3.188], "DD-r²SCAN": [4.721, 4.721, 3.172], "r²SCAN": [4.76, 4.76, 3.201]}, "volume_per_atom_Å3": {"HSE06": 12.01, "DD-r²SCAN": 11.78, "r²SCAN": 12.08}, "bulk_modulus_GPa": {"HSE06": 206, "DD-r²SCAN": 227, "r²SCAN": 203}, "elastic_constants_in_HSE06_GPa": {"C11": 259, "C12": 173, "C13": 155, "C33": 454, "C44": 101, "C66": 206}, "band_gap_eV": {"HSE06": 2.94, "DD-r²SCAN": 4.32, "r²SCAN": 1.78}, "gap_under_pressure_meV_per_GPa": {"HSE06": 55.0, "DD-r²SCAN": 53.7, "r²SCAN": 53.5, "G₀W₀": 69.0}, "dipole_to_add_per_unit_charge_for_the_conduction_band_in_HSE06_eV": [10.5, 10.5, 15.2, 0.0, 0.0, 0.0]}, "states": [{"charge": 0, "net_spin_μB": 2, "structure_in_HSE06": {"point_group_within_0.04_Å": "mmm", "in_words": "One Cd has 6 O at 2.12 to 2.14 Å, and lies on a site of Sn, which in the perfect crystal has 6 neighbours at a mean 2.06 Å. The largest moments, in μB, are 0.26 on Cd, 0.25 on O, 0.25 on O and 0.25 on O.", "nearest_atoms_Å": ["Cd 0.00 0.00 0.00", "O -1.49 -1.50 0.00", "O 1.49 1.50 0.00", "O -0.95 0.94 1.68", "O 0.95 -0.94 -1.68", "O 0.95 -0.94 1.68", "O -0.95 0.94 -1.68"]}, "Bader_charges_and_volumes_in_HSE06": "Cd +1.55 e and 12.1 Å³; the perfect host's O -1.32 e and 13.1 Å³; the perfect host's Sn +2.64 e and 9.8 Å³", "elastic_dipole_eV": {"HSE06": [4.6, 4.6, 7.7, 0.0, 0.0, -0.3], "DD-r²SCAN": [4.6, 4.6, 7.6, 0.0, 0.0, -0.7], "r²SCAN": [4.6, 4.6, 7.8, 0.0, 0.0, 0.1]}, "relaxation_volume_Å3": {"HSE06": 4.0, "DD-r²SCAN": 3.6, "r²SCAN": 4.1}, "slopes_of_the_formation_energy": {"meV_per_%_of_biaxial_strain": {"(0 0 1)": {"HSE06": -40, "DD-r²SCAN": -39, "r²SCAN": -38}}, "meV_per_%_of_strain_under_uniaxial_stress": {"[1 0 0]": {"HSE06": -8, "DD-r²SCAN": -8, "r²SCAN": -8}}}}, {"charge": -1, "net_spin_μB": 1, "structure_in_HSE06": {"point_group_within_0.04_Å": "2/m", "in_words": "One Cd has 6 O at 2.14 to 2.21 Å, and lies on a site of Sn, which in the perfect crystal has 6 neighbours at a mean 2.06 Å. The largest moments, in μB, are 0.25 on O, 0.24 on O and 0.16 on Cd.", "nearest_atoms_Å": ["Cd 0.00 0.00 0.00", "O -1.52 -1.52 0.00", "O -0.94 0.94 1.68", "O 0.94 -0.94 -1.68", "O 1.52 1.52 0.00", "O 0.98 -0.98 1.73", "O -0.97 0.98 -1.73"]}, "Bader_charges_and_volumes_in_HSE06": "Cd +1.49 e and 12.4 Å³", "elastic_dipole_eV": {"HSE06": [8.8, 8.8, 10.5, -2.1, 2.1, 1.5], "DD-r²SCAN": [8.2, 8.2, 11.6, -2.2, 2.2, 0.6], "r²SCAN": [8.7, 8.7, 10.4, -1.9, 1.9, 1.7]}, "relaxation_volume_Å3": {"HSE06": 7.1, "DD-r²SCAN": 6.2, "r²SCAN": 7.1}, "relaxation_volume_with_the_Fermi_level_at_the_conduction_band_Å3": {"HSE06": -1.7, "DD-r²SCAN": -2.4, "r²SCAN": -1.5}, "slopes_of_the_formation_energy": {"meV_per_%_of_biaxial_strain": {"(0 0 1)": {"HSE06": -105, "DD-r²SCAN": -84, "r²SCAN": -102}}, "meV_per_%_of_strain_under_uniaxial_stress": {"[1 0 0]": {"HSE06": -22, "DD-r²SCAN": -17, "r²SCAN": -20}}}}, {"charge": -2, "net_spin_μB": 0, "structure_in_HSE06": {"point_group_within_0.1_Å": "mmm", "in_words": "One Cd has 6 O at 2.19 to 2.23 Å, and lies on a site of Sn, which in the perfect crystal has 6 neighbours at a mean 2.06 Å.", "nearest_atoms_Å": ["Cd 0.00 0.00 0.00", "O -1.55 -1.54 0.00", "O 1.55 1.54 0.00", "O -0.97 0.98 1.75", "O 0.97 -0.98 -1.75", "O 0.97 -0.98 1.75", "O -0.97 0.98 -1.75"]}, "Bader_charges_and_volumes_in_HSE06": "Cd +1.39 e and 13.0 Å³", "elastic_dipole_eV": {"HSE06": [14.0, 14.0, 16.2, 0.0, 0.0, 3.4], "DD-r²SCAN": [14.9, 14.9, 16.8, 0.0, 0.0, 3.3], "r²SCAN": [13.6, 13.6, 15.4, 0.0, 0.0, 3.2]}, "relaxation_volume_Å3": {"HSE06": 11.2, "DD-r²SCAN": 10.7, "r²SCAN": 11.0}, "relaxation_volume_with_the_Fermi_level_at_the_conduction_band_Å3": {"HSE06": -6.5, "DD-r²SCAN": -6.5, "r²SCAN": -6.2}, "slopes_of_the_formation_energy": {"meV_per_%_of_biaxial_strain": {"(0 0 1)": {"HSE06": -168, "DD-r²SCAN": -181, "r²SCAN": -164}}, "meV_per_%_of_strain_under_uniaxial_stress": {"[1 0 0]": {"HSE06": -35, "DD-r²SCAN": -36, "r²SCAN": -33}}}}], "levels": [{"transition": "(0/-1)", "above_the_valence_band_eV": {"HSE06": 0.94, "DD-r²SCAN": 1.47, "r²SCAN": 0.39}, "growth_of_its_distance_from_the_valence_band_meV_per_GPa": {"HSE06": 19, "DD-r²SCAN": 16, "r²SCAN": 19}, "growth_of_its_distance_from_the_conduction_band_meV_per_GPa": {"HSE06": 36, "DD-r²SCAN": 38, "r²SCAN": 35}}, {"transition": "(-1/-2)", "above_the_valence_band_eV": {"HSE06": 1.33, "DD-r²SCAN": 1.87, "r²SCAN": 0.83}, "growth_of_its_distance_from_the_valence_band_meV_per_GPa": {"HSE06": 25, "DD-r²SCAN": 28, "r²SCAN": 24}, "growth_of_its_distance_from_the_conduction_band_meV_per_GPa": {"HSE06": 30, "DD-r²SCAN": 26, "r²SCAN": 29}}], "agreement_of_the_methods": "Each of the defect's volumes and slopes has 3 methods. Of the 15 that aren't close to zero, they agree on every sign, and their range is a median 11% of the largest size. They agree on the order of the charges' volumes.", "series_in_HSE06": {"hydrostatic_pressure": {"volume_change_%": [-1.5, 0.0, 1.5], "pressure_GPa": [3.22, 0.0, -2.96], "band_gap_eV": [3.117, 2.944, 2.778], "charge_0": {"change_in_formation_energy_meV": [75, 0, -78], "mean_distance_from_Cd_to_its_6_nearest_O_Å": [2.119, 2.134, 2.149]}, "charge_-1": {"change_in_formation_energy_meV": [132, 0, -152], "mean_distance_from_Cd_to_its_6_nearest_O_Å": [2.157, 2.17, 2.182]}, "charge_-2": {"change_in_formation_energy_meV": [220, 0, -217], "mean_distance_from_Cd_to_its_6_nearest_O_Å": [2.204, 2.218, 2.231]}, "(0/-1)_above_the_valence_band_eV": [0.994, 0.938, 0.864], "(-1/-2)_above_the_valence_band_eV": [1.415, 1.328, 1.263]}, "biaxial_strain_on_(0 0 1)": {"strain_%": [-2.0, -1.0, 0.0, 1.0, 2.0], "stress_GPa": [-6.99, -3.38, 0.0, 3.14, 6.02], "volume_change_per_unit_strain": 1.32, "band_gap_eV": [3.184, 3.058, 2.944, 2.844, 2.76], "rise_of_the_valence_top_beyond_its_mean_slope_meV": [-8, -2, 0, -2, -9], "charge_0": {"change_in_formation_energy_meV": [72, 38, 0, -41, -83], "mean_distance_from_Cd_to_its_6_nearest_O_Å": [2.114, 2.124, 2.134, 2.144, 2.154]}, "charge_-1": {"change_in_formation_energy_meV": [126, 78, 0, -147, -296], "mean_distance_from_Cd_to_its_6_nearest_O_Å": [2.151, 2.161, 2.17, 2.177, 2.186]}, "charge_-2": {"change_in_formation_energy_meV": [356, 176, 0, -168, -327], "mean_distance_from_Cd_to_its_6_nearest_O_Å": [2.198, 2.208, 2.218, 2.227, 2.237]}, "(0/-1)_above_the_valence_band_eV": [0.992, 0.978, 0.938, 0.831, 0.725], "(-1/-2)_above_the_valence_band_eV": [1.557, 1.425, 1.328, 1.306, 1.296]}, "uniaxial_stress_along_[1 0 0]": {"strain_%": [-1.0, 0.0, 1.0], "stress_GPa": [-1.34, 0.0, 1.36], "volume_change_per_unit_strain": 0.27, "band_gap_eV": [2.968, 2.944, 2.923], "charge_0": {"change_in_formation_energy_meV": [6, 0, -10], "mean_distance_from_Cd_to_its_6_nearest_O_Å": [2.132, 2.134, 2.136]}, "charge_-1": {"change_in_formation_energy_meV": [22, 0, -27], "mean_distance_from_Cd_to_its_6_nearest_O_Å": [2.169, 2.17, 2.172]}, "charge_-2": {"change_in_formation_energy_meV": [40, 0, -35], "mean_distance_from_Cd_to_its_6_nearest_O_Å": [2.216, 2.218, 2.22]}, "(0/-1)_above_the_valence_band_eV": [0.954, 0.938, 0.921], "(-1/-2)_above_the_valence_band_eV": [1.345, 1.328, 1.319]}}, "run_times": ["HSE06 relaxation and search for lower states of the perfect supercell, in the DFT code (120 atoms): 27 s on one H200.", "HSE06 relaxation and search for lower states, in the DFT code, 4 runs (120 atoms): 24 to 61 s each on one H100.", "HSE06 relaxations and searches for lower states under strain of the perfect supercell, in the DFT code, 2 runs (120 atoms): 42 to 43 s each on one H200.", "HSE06 relaxations and searches for lower states under strain of the perfect supercell, in the DFT code (120 atoms): 67 s on one H100.", "HSE06 relaxations and searches for lower states under strain, in the DFT code, 3 runs (120 atoms): 142 to 192 s each on one H100.", "DD-r²SCAN relaxation and search for lower states of the perfect supercell, in the DFT code (120 atoms): 31 s on one H200.", "DD-r²SCAN relaxation and search for lower states, in the DFT code, 3 runs (120 atoms): 41 to 51 s each on one H100.", "r²SCAN relaxation and search for lower states of the perfect supercell, in the DFT code (120 atoms): 69 s on 8 vCPUs (AMD EPYC).", "r²SCAN relaxation and search for lower states, in the DFT code, 3 runs (120 atoms): 169 to 703 s each on 8 vCPUs (AMD EPYC 9755, Intel Xeon)."]}